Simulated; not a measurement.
{"formula": "Mg2InGe", "space_group": "P2_1/m", "property": "plasma frequency and Fermi velocity", "method": {"name": "r²SCAN", "program": "The DFT code and BoltzTraP2 26.3.1", "known_error": "In our tests on 28 metals, its plasma frequencies missed the measured ones by 13% in the median and were mostly too high, most of all in the magnets Fe and FeSn, at 1.7 and 2.6 times the measured."}, "notes": ["BoltzTraP2 interpolated the bands from 840 irreducible k-points. The sums over the Fermi surface are at 300 K, without spin–orbit coupling. The plasma frequency is Drude's, unscreened. All electrons are taken to have one mean free path λ, which isn't calculated. Correlations that make electrons heavier are left out."], "caution": "The crystal's structure or ground state is in some doubt; see the notes after the results.", "structure": {"cell": {"a": 5.884, "b": 4.137, "c": 7.231, "beta": 102.74}, "sites": [["Mg", "2e", 0.1004, 0.25, 0.3805], ["Mg", "2e", 0.7369, 0.25, 0.9262], ["In", "2e", 0.5735, 0.25, 0.3441], ["Ge", "2e", 0.1828, 0.25, 0.8031]], "relaxed_in": "r²SCAN", "starting_structure": "a guess, made by putting other elements into a known structure and scaling its cell"}, "values": {"plasma_frequency_eV": 5.12, "rms_fermi_velocity_1e5_m_per_s": 9.2, "resistivity_times_mean_free_path_1e-16_ohm_m2": 18.2, "lowest_plasma_frequency_eV": 4.54, "highest_plasma_frequency_eV": 5.42, "resistivity_times_mean_free_path_along_best_axis_1e-16_ohm_m2": 16.4, "resistivity_times_mean_free_path_along_worst_axis_1e-16_ohm_m2": 21.7}, "ground_state": {"method": "r²SCAN", "program": "dft", "energy_above_hull_meV_per_atom": 143, "magnetic_order": "none"}, "notes_on_the_results": {"notes": ["The plasma frequency is 5.42 eV along b, 5.35 at 11° from the normal to the ab plane and 4.54 at 11° from a, with a root mean square of 5.12. On their own k-mesh, these sums have 0.25 states per eV and atom at the Fermi level.", "The resistivity times λ is 16.4 × 10⁻¹⁶ Ω m² along b, 17.5 at 13° from the normal to the ab plane and 21.7 at 13° from a, with a harmonic mean of 18.2.", "The remaining notes are on the crystal's structure and ground state.", "The crystal's relaxation moved far from the starting structure."]}, "run_times": {"this_property": ["r²SCAN single point with band energies, 5 runs (8 atoms, 280 k-points): from 8 s (bands at 124 k-points) to 14 s (bands at 840 k-points) on 16 vCPUs (AMD EPYC), summing to 56 s.", "BoltzTraP2, band interpolation and Boltzmann transport, 3 runs (8 atoms, 5 bands): from 10 s (124 irreducible k-points) to 11 s (329 irreducible k-points) on 4 vCPUs (AMD EPYC), summing to 31 s.", "Together these used 17 vCPU-minutes."]}}